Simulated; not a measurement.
{"formula": "YB12H12", "space_group": "C2/c", "property": "Bader charges", "method": {"name": "r²SCAN, with Bader's analysis of the density", "program": "our DFT code", "known_error": "In our tests on over 100 crystals, our DFT code's and VASP's mean charges of an element differed by 0.01 e in the median, and by about 0.3 e at most, in perchlorates, where our DFT code's match a calculation with all the electrons."}, "notes": ["Sites are numbered by element in the order of the structure's list, and are given only where an element's atoms differ by 0.05 e or more.", "A Bader charge is not an oxidation state: in a salt it's usually smaller, and in an alloy it also counts how the atoms share the space.", "Our own script averages the atoms' charges, and gives any maximum of the density on a bond between two like atoms of a non-metal or metalloid to those atoms.", "The remaining notes are on the crystal's structure and ground state.", "r²SCAN can choose the wrong magnetic order, or give one to a crystal that really has none."], "caution": "The crystal's structure or ground state is in some doubt; see the notes after the results.", "values": {"mean_charges_e": {"Y": 1.68, "B": 0.49, "H": -0.63}, "charges_of_unlike_sites_e": {"B1": 0.68, "B2": 0.39, "B3": 0.49, "B4": 0.36, "B5": 0.63, "B6": 0.4}, "mean_basin_volumes_Å3": {"Y": 19.6, "B": 6.7, "H": 10.9}}, "structure": {"cell": {"a": 6.683, "b": 12.378, "c": 12.407, "beta": 91.78}, "sites": [["Y", "4e", 0, 0.1907, 0.25], ["B", "8f", 0.0429, 0.1408, 0.8867], ["B", "8f", 0.0874, 0.0258, 0.8051], ["B", "8f", 0.0889, 0.2567, 0.805], ["B", "8f", 0.1582, 0.2119, 0.6755], ["B", "8f", 0.1615, 0.0689, 0.6742], ["B", "8f", 0.2384, 0.1407, 0.7932], ["H", "8f", 0.0761, 0.1413, -0.0187], ["H", "8f", 0.0913, 0.3576, 0.1718], ["H", "8f", 0.1545, 0.0545, 0.3486], ["H", "8f", 0.1605, 0.3378, 0.8435], ["H", "8f", 0.2239, 0.4804, 0.3779], ["H", "8f", 0.2254, 0.2392, 0.3808]], "relaxed_in": "r²SCAN", "starting_structure": "a guess, made by putting other elements into another crystal's structure, and relaxing or resizing it with learned potentials"}, "ground_state": {"method": "r²SCAN", "program": "our DFT code", "energy_above_hull_meV_per_atom": 0, "magnetic_order": "antiferromagnetic"}, "notes_on_the_results": {"notes": ["The basins leave out 10% of the cell, where the density is under 0.001 electrons per bohr³.", "The remaining notes are on the crystal's structure and ground state.", "Where a spin is spread over several atoms, as here, the gap in r²SCAN was typically about half of HSE06's in our tests."]}, "run_times": {"this_property": ["Our DFT code, r²SCAN single point with Bader charges (50 atoms, 75 k-points, spin-polarised): 1.7 min on 16 vCPUs (Intel Xeon)."]}}